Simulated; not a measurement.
{"subject": "Diffusion of Si in place of Ti, with one Ti vacancy, along the Σ5 (210)[001] symmetric tilt boundary of TiN (rock salt)", "series": ["Vacancies, alone or with a guest, diffusing along the Σ5 (210)[001] symmetric tilt boundary of TiN (rock salt), in which the moving element changes", "Diffusion of Si in place of Ti, with one Ti vacancy, along grain boundaries of TiN (rock salt), in which the boundary changes"], "method": "Plane-wave PAW r²SCAN, at a cutoff of 510 eV, with no spin–orbit coupling, zero-point energy, tunnelling or entropy. The periodic cell has 208 sites and one defect, 8.5 Å from its images. Its size is fixed, as are the atoms at its second boundary, 13.3 Å away. The perfect crystal's cell has 128 sites, and meshes that are about as dense. A learned potential proposed the defect's forms and the hops between them, some of several atoms at once, within about 4.5 Å of the boundary. An optimiser of ours then relaxed on r²SCAN's forces the forms that might be lowest, and the forms and saddles of the lowest routes, aiming at 0.03 eV/Å, on 5 k-points and with a Gaussian smearing of 0.25 eV. Those runs had no spin. It passed by those of the host's hops that the potential, corrected by the case's DFT results, put about 0.3 eV or more under their route's top. For some lesser hop it found only a path that stays under the route's top, and no saddle. Each relaxed hop was traced from end to end, in steps that move no atom by more than about 1 Å, so a short one may have no points but its ends and its top. No frequencies were calculated. Each energy is a single point on 28 k-points, with a search for lower electronic states, extrapolated from a smearing of 0.15 eV. There the program solves a few k-points and interpolates to the rest, and the search's trials take a coarser mesh. The other methods are such single points on r²SCAN's deciding structures, on 28 k-points, scaled to their own volume of TiN: PBEsol (480 eV, lengths × 0.9931) and RPBE (480 eV, lengths × 1.01). Lengths, charges and moments are r²SCAN's. A route is a chain of hops that carries Si on without end, at least partly along the named direction, and its migration barrier is its highest point over that defect's lowest form. A guest and its vacancy or extra atom travel together, within about half the cell's width, so routes on which they part are left out. Of the host's atoms only Ti was sent from site to site, so forms and routes with antisites weren't sought, though any that turned up count. They could raise or lower the barrier. Each migration barrier counts from the lowest state in its own cell, so where the boundary binds the mover it can have a higher one than the crystal and still carry more.", "known_errors": "In random cases without a gap, a second search, twice as hard and on another potential, changed the easiest direction's value by 0.03 eV on average (2% of the mean value), and by over 0.1 eV in 4 of 32, and the other direction's by 0.02 eV on average (1% of the mean value), and by over 0.1 eV in 3 of 32. In tests, mostly of metals' grain boundaries, a new search in a cell of about twice the area changed the easiest direction's value by 0.15 eV on average (8% of the mean value), and by over 0.1 eV in 7 of 12, and the other direction's by 0.13 eV on average (6% of the mean value), and by over 0.1 eV in 3 of 11. One ordered boundary or interface at 0 K isn't a real one, which is more disordered and has many routes.", "lab_check": "Too few measurements could be compared to pass or fail our migration barriers in conducting compounds. The mean error of r²SCAN was 1.56 eV for 3 loosely measured activation energies of guests in films of TiN (205% of their size, with all of ours too high). Such measurements disagree widely, and a film may have open gaps between its grains.", "clean_boundary": {"method": "r²SCAN", "crystal": "rock salt", "sigma": 5, "disorientation_deg": 36.87, "energy_J_m2": 1.81, "excess_volume_A": 0.96, "work_of_separation_J_m2": 2.73, "roomiest_hole_radius_A": 2.38, "roomiest_hole_radius_in_the_bulk_A": 1.83, "repeat_in_coincidence_cells": 1, "found_by": "A search of 659 trials on interatomic potentials, ranked by the learned PET-MAD, varied the grains' slide, the boundary's number of atoms and its repeat, at the crystal's composition. r²SCAN relaxed the lowest candidates, and this is the lowest of those that ended soundly, or the simplest that ties with it."}, "doubts": ["Some of these results are doubtful; see the notes after them."], "in_the_perfect_crystal": [{"defect": "Si in place of Ti, with one Ti vacancy", "searched": {"PET-MAD": {"starts": 20, "forms": 7, "paths": 37}, "r²SCAN": {"forms": 3, "paths": 2}}, "forms": [{"form": "A", "Si": {"neighbours_A": {"N": [1.85, 1.93, 1.97, 1.98, 1.98, 1.98]}, "next_atom_beyond_those_A": 3.0, "Voronoi_volume_A3": 7.4, "from_the_nearest_Ti_site_A": 0.01, "Bader_charge_e": 3.08}, "emptiest_Ti_site_before_it_was_emptied": {"neighbours_A": {"N": [2.12, 2.12, 2.12, 2.12, 2.12, 2.12]}, "next_atom_beyond_those_A": 2.99, "Voronoi_volume_A3": 9.5}, "nearest_atom_to_that_site_now_A": 2.16, "Si_to_that_A": 4.23, "over_the_lowest_form_eV": {"r²SCAN": 0.0}}, {"form": "B", "Si": {"neighbours_A": {"N": [1.86, 1.86, 1.95, 1.95, 2.11, 2.14]}, "next_atom_beyond_those_A": 2.9, "Voronoi_volume_A3": 7.7, "from_the_nearest_Ti_site_A": 0.18, "Bader_charge_e": 3.04}, "emptiest_Ti_site_before_it_was_emptied": {"neighbours_A": {"N": [2.12, 2.12, 2.12, 2.12, 2.12, 2.12]}, "next_atom_beyond_those_A": 2.99, "Voronoi_volume_A3": 9.5}, "nearest_atom_to_that_site_now_A": 2.17, "Si_to_that_A": 2.82, "over_the_lowest_form_eV": {"r²SCAN": 0.41}}], "main_hops": [{"hop": 1, "between_forms": ["B", "B"], "atoms_that_move_A": [["Ti", 2.9]], "Ti_at_the_top": {"neighbours_A": {"N": [1.83, 1.94, 2.07, 2.07]}, "next_atom_beyond_those_A": 2.4, "Voronoi_volume_A3": 10.8, "Bader_charge_e": 1.82}, "top_over_its_two_ends_eV": {"r²SCAN": [3.29, 3.29]}, "top_over_the_lowest_form_eV": {"r²SCAN": 3.7}}], "lowest_route_in_any_direction": {"hops_in_a_repeat": 5, "repeat_A": 3.0, "highest_hop": 1, "migration_barrier_eV": {"r²SCAN": 3.7, "PBEsol": 3.97, "RPBE": 3.32}}}], "at_the_boundary": [{"defect": "Si in place of Ti, with one Ti vacancy", "searched": {"PET-MAD": {"starts": 96, "forms": 99, "paths": 1139}, "r²SCAN": {"forms": 22, "paths": 11, "further_tops_looked_at": 23}}, "forms": [{"form": "A", "Si": {"height_A": 2.15, "neighbours_A": {"N": [1.79, 1.82, 1.82, 1.86, 2.04]}, "next_atom_beyond_those_A": 2.84, "Voronoi_volume_A3": 8.9, "from_the_nearest_Ti_site_A": 0.15, "Bader_charge_e": 3.09}, "emptiest_Ti_site_before_it_was_emptied": {"height_A": 2.05, "neighbours_A": {"N": [1.96, 2.07, 2.09, 2.12, 2.12]}, "next_atom_beyond_those_A": 2.89, "Voronoi_volume_A3": 11.9}, "nearest_atom_to_that_site_now_A": 2.02, "Si_to_that_A": 4.23, "over_the_lowest_form_eV": {"r²SCAN": 0.0}}, {"form": "B", "Si": {"height_A": 2.09, "neighbours_A": {"N": [1.72, 1.73, 1.81, 1.81]}, "next_atom_beyond_those_A": 2.65, "Voronoi_volume_A3": 9.5, "from_the_nearest_Ti_site_A": 0.41, "Bader_charge_e": 3.1}, "emptiest_Ti_site_before_it_was_emptied": {"height_A": 1.01, "neighbours_A": {"N": [1.94, 2.0, 2.1, 2.12, 2.12]}, "next_atom_beyond_those_A": 2.9, "Voronoi_volume_A3": 11.3}, "nearest_atom_to_that_site_now_A": 2.04, "Si_to_that_A": 2.58, "over_the_lowest_form_eV": {"r²SCAN": 1.25}}, {"form": "C", "Si": {"height_A": 0.0, "neighbours_A": {"N": [1.74, 1.74]}, "next_atom_beyond_those_A": 2.9, "Voronoi_volume_A3": 14.9, "from_the_nearest_Ti_site_A": 1.8, "Bader_charge_e": 1.41}, "emptiest_Ti_site_before_it_was_emptied": {"height_A": 1.01, "neighbours_A": {"N": [1.94, 2.0, 2.1, 2.12, 2.12]}, "next_atom_beyond_those_A": 2.9, "Voronoi_volume_A3": 11.3}, "nearest_atom_to_that_site_now_A": 1.81, "Si_to_that_A": 1.81, "over_the_lowest_form_eV": {"r²SCAN": 1.28}}, {"form": "D", "Si": {"height_A": 0.37, "neighbours_A": {"N": [1.75, 1.86]}, "next_atom_beyond_those_A": 2.6, "Voronoi_volume_A3": 14.7, "from_the_nearest_Ti_site_A": 2.36, "Bader_charge_e": 0.99}, "emptiest_Ti_site_before_it_was_emptied": {"height_A": 2.05, "neighbours_A": {"N": [1.96, 2.07, 2.09, 2.12, 2.12]}, "next_atom_beyond_those_A": 2.89, "Voronoi_volume_A3": 11.9}, "nearest_atom_to_that_site_now_A": 2.04, "Si_to_that_A": 3.97, "over_the_lowest_form_eV": {"r²SCAN": 1.49}}, {"form": "E", "Si": {"height_A": 2.15, "neighbours_A": {"N": [1.76, 1.77, 1.79, 1.81]}, "next_atom_beyond_those_A": 2.49, "Voronoi_volume_A3": 9.3, "from_the_nearest_Ti_site_A": 0.27, "Bader_charge_e": 3.07}, "emptiest_Ti_site_before_it_was_emptied": {"height_A": 1.01, "neighbours_A": {"N": [1.94, 2.0, 2.1, 2.12, 2.12]}, "next_atom_beyond_those_A": 2.9, "Voronoi_volume_A3": 11.3}, "nearest_atom_to_that_site_now_A": 2.04, "Si_to_that_A": 5.16, "over_the_lowest_form_eV": {"r²SCAN": 1.88}}, {"form": "F", "Si": {"height_A": 0.55, "neighbours_A": {"N": [1.78, 1.9]}, "next_atom_beyond_those_A": 2.5, "Voronoi_volume_A3": 14.8, "from_the_nearest_Ti_site_A": 2.35, "Bader_charge_e": 0.87}, "emptiest_Ti_site_before_it_was_emptied": {"height_A": 1.01, "neighbours_A": {"N": [1.94, 2.0, 2.1, 2.12, 2.12]}, "next_atom_beyond_those_A": 2.9, "Voronoi_volume_A3": 11.3}, "nearest_atom_to_that_site_now_A": 2.04, "Si_to_that_A": 3.43, "over_the_lowest_form_eV": {"r²SCAN": 2.11}}, {"form": "G", "Si": {"height_A": 0.01, "neighbours_A": {"N": [1.78, 1.8]}, "next_atom_beyond_those_A": 2.63, "Voronoi_volume_A3": 14.3, "from_the_nearest_Ti_site_A": 1.96, "Bader_charge_e": 1.19}, "emptiest_Ti_site_before_it_was_emptied": {"height_A": 1.01, "neighbours_A": {"N": [1.94, 2.0, 2.1, 2.12, 2.12]}, "next_atom_beyond_those_A": 2.9, "Voronoi_volume_A3": 11.3}, "nearest_atom_to_that_site_now_A": 1.91, "Si_to_that_A": 2.02, "host_atoms_well_off_their_sites": 1, "over_the_lowest_form_eV": {"r²SCAN": 2.5}}], "main_hops": [{"hop": 1, "between_forms": ["F", "E"], "atoms_that_move_A": [["Si", 2.29]], "Si_at_the_top": {"height_A": 1.59, "neighbours_A": {"N": [1.83, 1.85]}, "next_atom_beyond_those_A": 2.17, "Voronoi_volume_A3": 12.6, "Bader_charge_e": 1.81}, "top_over_its_two_ends_eV": {"r²SCAN": [0.36, 0.58]}, "top_over_the_lowest_form_eV": {"r²SCAN": 2.47}}, {"hop": 2, "between_forms": ["D", "G"], "atoms_that_move_A": [["Ti", 1.7], ["Si", 1.49]], "Si_at_the_top": {"height_A": 0.09, "neighbours_A": {"N": [1.81, 1.89]}, "next_atom_beyond_those_A": 2.52, "Voronoi_volume_A3": 14.2, "Bader_charge_e": 1.0, "moment_muB": 0.0}, "top_over_its_two_ends_eV": {"r²SCAN": [1.49, 0.48]}, "top_over_the_lowest_form_eV": {"r²SCAN": 2.98}}, {"hop": 3, "between_forms": ["C", "G"], "atoms_that_move_A": [["Ti", 1.89]], "Ti_at_the_top": {"height_A": 0.91, "neighbours_A": {"N": [1.86, 1.93]}, "next_atom_beyond_those_A": 2.7, "Voronoi_volume_A3": 14.9, "Bader_charge_e": 1.65, "moment_muB": 0.76}, "top_over_its_two_ends_eV": {"r²SCAN": [1.72, 0.5]}, "top_over_the_lowest_form_eV": {"r²SCAN": 3.0}}, {"hop": 4, "between_forms": ["one that isn't listed", "one that isn't listed"], "atoms_that_move_A": [["Ti", 2.63]], "Ti_at_the_top": {"height_A": 1.76, "neighbours_A": {"N": [1.87, 1.97, 2.08, 2.28]}, "next_atom_beyond_those_A": 2.5, "Voronoi_volume_A3": 13.0, "Bader_charge_e": 1.79}, "top_over_the_lowest_form_eV": {"r²SCAN": 3.35}}, {"hop": 5, "between_forms": ["A", "B"], "atoms_that_move_A": [["Ti", 2.62]], "Ti_at_the_top": {"height_A": 1.78, "neighbours_A": {"N": [1.9, 1.93, 2.11, 2.3]}, "next_atom_beyond_those_A": 2.46, "Voronoi_volume_A3": 13.7, "Bader_charge_e": 1.77}, "top_over_its_two_ends_eV": {"r²SCAN": [3.36, 2.11]}, "top_over_the_lowest_form_eV": {"r²SCAN": 3.36}}], "lowest_route_along_[001]": {"hops_in_a_repeat": 8, "repeat_A": {"[001]": 4.23, "[1-20]": 0.0}, "highest_hop": 3, "migration_barrier_eV": {"r²SCAN": 3.0, "PBEsol": 3.42, "RPBE": 3.03}}, "lowest_route_along_[1-20]": {"hops_in_a_repeat": 10, "repeat_A": {"[001]": 2.12, "[1-20]": 4.73}, "highest_hop": 5, "migration_barrier_eV": {"r²SCAN": 3.36, "PBEsol": 3.42, "RPBE": 3.03}}}], "result": {"in the perfect crystal": {"migration_barrier_eV": {"r²SCAN": 3.7, "PBEsol": 3.97, "RPBE": 3.32}}, "along [001]": {"migration_barrier_eV": {"r²SCAN": 3.0, "PBEsol": 3.42, "RPBE": 3.03}}, "along [1-20]": {"migration_barrier_eV": {"r²SCAN": 3.36, "PBEsol": 3.42, "RPBE": 3.03}}, "segregation_energy_eV_negative_if_bound": {"r²SCAN": -1.24, "PBEsol": -1.09, "RPBE": -1.1}, "easiest_top_over_the_lowest_state_in_the_perfect_crystal_eV": {"r²SCAN": 1.77, "PBEsol": 2.33, "RPBE": 1.94}, "easiest_direction_less_the_perfect_crystal_eV": {"r²SCAN": -0.7, "PBEsol": -0.55, "RPBE": -0.28}, "agreement": "The methods agree on the sign. In r²SCAN, PBEsol and RPBE the migration barrier is lower along the boundary. They span 0.42 eV, or 60% of the largest.", "with_the_segregation_energy_counted": {"about": "That difference plus the segregation energy is the change in the activation energy of the flux that this defect carries, while it's dilute and in equilibrium with the perfect crystal. A strongly bound one soon fills its sites, and then gains less. Another defect may carry more.", "easiest_direction_less_the_perfect_crystal_eV": {"r²SCAN": -1.94, "PBEsol": -1.64, "RPBE": -1.38}, "agreement": "The methods agree on the sign. In r²SCAN, PBEsol and RPBE that flux has a lower activation energy along the boundary. They span 0.56 eV, or 29% of the largest."}, "log10_rates": {"about": "The common logarithm of (kT/h) exp(−E/kT), per second, with that migration barrier as E. The prefactor is assumed, and entropies and correlation are left out, so it may be off by a few powers of ten. It's for a defect that is already there.", "at_100_C": {"easiest direction": {"r²SCAN": -27.6, "PBEsol": -33.3, "RPBE": -28.0, "spread": 5.7}, "perfect crystal": {"r²SCAN": -37.1, "PBEsol": -40.7, "RPBE": -31.9, "spread": 8.8}}, "at_400_C": {"easiest direction": {"r²SCAN": -9.3, "PBEsol": -12.5, "RPBE": -9.5, "spread": 3.2}, "perfect crystal": {"r²SCAN": -14.6, "PBEsol": -16.6, "RPBE": -11.7, "spread": 4.9}}}}, "structures": {"of": "Si in place of Ti, with one Ti vacancy, at the boundary, relaxed in r²SCAN", "cell_A": [[8.4644, 0.0, 0.0], [0.0, 9.4634, 0.0], [0.0, 0.0, 26.5286]], "boundary_at_z_A": 13.26, "symbols": "N N N N N N N N N N N N N N N N Ti Ti Ti Ti Ti Ti Ti Ti N N N N N N N N N N N N N N N N N N N N N N N N N N N N N N N N N N N N N N N N N N N N N N N N N N N N N N N N N N N N N N N N N N N N N N N N N N N N N N N N N N N N N N N N Ti Ti Ti Ti Ti Ti Ti Ti Ti Ti Ti Ti Ti Ti Ti Ti Ti Ti Ti Ti Ti Ti Ti Ti Ti Ti Ti Ti Ti Ti Ti Ti Ti Ti Ti Ti Ti Ti Ti Ti Ti Ti Ti Ti Ti Ti Ti Ti Ti Ti Ti Ti Ti Ti Ti Ti Ti Ti Ti Ti Ti Ti Ti Ti Ti Ti Ti Ti Ti Ti Ti Ti Ti Ti Ti Ti Ti Ti Ti Ti Ti Ti Ti Ti Ti Ti Ti Ti Ti Ti Ti Ti Ti Ti Si", "lowest_form_A": [[0.0, 4.19, 0.98], [2.12, 2.37, 1.88], [0.0, 2.37, 24.65], [2.12, 4.19, 25.55], [4.23, 4.19, 0.98], [6.35, 2.37, 1.88], [4.23, 2.37, 24.65], [6.35, 4.19, 25.55], [2.12, 8.93, 0.98], [4.23, 7.1, 1.88], [2.12, 7.1, 24.65], [4.23, 8.93, 25.55], [6.35, 8.93, 0.98], [8.46, 7.1, 1.88], [6.35, 7.1, 24.65], [8.46, 8.93, 25.55], [2.12, 4.11, 1.01], [0.0, 4.11, 25.52], [6.35, 4.11, 1.01], [4.23, 4.11, 25.52], [4.23, 8.84, 1.01], [2.12, 8.84, 25.52], [8.46, 8.84, 1.01], [6.35, 8.84, 25.52], [0.0, 0.47, 2.82], [-0.0, 3.33, 3.79], [2.12, 1.42, 4.73], [2.12, 4.26, 5.73], [-0.0, 2.36, 6.65], [2.11, 0.47, 7.57], [2.12, 3.31, 8.55], [-0.0, 1.43, 9.51], [-0.0, 4.15, 10.5], [1.8, 2.38, 11.32], [-0.0, 0.7, 12.2], [2.11, 0.54, 14.21], [-0.0, 2.35, 15.12], [2.12, 4.26, 16.06], [2.12, 1.4, 17.04], [-0.0, 3.3, 17.98], [-0.0, 0.47, 18.97], [2.12, 2.37, 19.89], [0.0, 4.26, 20.8], [-0.0, 1.43, 21.79], [2.12, 3.33, 22.74], [2.12, 0.47, 23.72], [4.23, 0.47, 2.81], [4.23, 3.32, 3.8], [6.35, 1.42, 4.73], [6.35, 4.26, 5.73], [4.23, 2.36, 6.64], [6.35, 0.47, 7.57], [6.35, 3.31, 8.55], [4.23, 1.38, 9.43], [4.23, 4.26, 10.47], [6.67, 2.38, 11.32], [4.23, 0.55, 12.29], [6.36, 0.54, 14.21], [4.23, 2.36, 15.14], [6.35, 4.26, 16.06], [6.35, 1.4, 17.04], [4.23, 3.31, 17.98], [4.23, 0.47, 18.97], [6.35, 2.37, 19.89], [4.23, 4.26, 20.8], [4.23, 1.43, 21.79], [6.35, 3.33, 22.74], [6.35, 0.47, 23.72], [2.12, 5.2, 2.81], [2.11, 8.05, 3.79], [4.23, 6.15, 4.73], [4.23, 8.98, 5.69], [2.12, 7.09, 6.64], [4.23, 5.19, 7.57], [4.23, 8.06, 8.53], [2.11, 6.13, 9.5], [2.12, 9.02, 10.49], [4.23, 7.1, 11.38], [2.12, 5.26, 12.27], [4.23, 5.27, 14.23], [2.12, 7.09, 15.13], [4.23, 8.99, 16.06], [4.23, 6.14, 17.04], [2.12, 8.04, 17.98], [2.12, 5.2, 18.97], [4.23, 7.1, 19.89], [2.12, 8.99, 20.8], [2.12, 6.16, 21.79], [4.23, 8.06, 22.74], [4.23, 5.2, 23.72], [6.35, 5.2, 2.81], [6.35, 8.05, 3.79], [8.46, 6.16, 4.74], [8.46, 8.99, 5.73], [6.34, 7.09, 6.64], [8.46, 5.2, 7.56], [8.46, 8.06, 8.56], [6.35, 6.13, 9.5], [6.34, 9.01, 10.49], [8.46, 7.09, 11.42], [6.34, 5.26, 12.27], [8.46, 5.26, 14.22], [6.35, 7.09, 15.12], [8.46, 8.99, 16.04], [8.46, 6.14, 17.03], [6.35, 8.04, 17.98], [6.35, 5.2, 18.97], [8.46, 7.1, 19.89], [6.35, 8.99, 20.8], [6.35, 6.16, 21.79], [8.46, 8.06, 22.74], [8.46, 5.2, 23.72], [0.0, 2.42, 2.05], [2.11, 0.56, 2.76], [2.12, 3.34, 3.82], [0.0, 1.39, 4.76], [-0.0, 4.24, 5.68], [2.12, 2.37, 6.65], [-0.0, 0.46, 7.58], [-0.0, 3.35, 8.52], [2.22, 1.41, 9.44], [2.19, 4.17, 10.49], [2.2, 0.7, 12.22], [-0.0, 0.64, 14.22], [2.12, 2.31, 15.3], [-0.0, 4.16, 16.02], [-0.0, 1.38, 17.06], [2.12, 3.34, 18.0], [2.11, 0.48, 18.91], [-0.0, 2.37, 19.89], [2.12, 4.25, 20.86], [2.12, 1.39, 21.77], [0.0, 3.34, 22.7], [-0.0, 0.56, 23.75], [2.12, 2.42, 24.48], [4.23, 2.42, 2.05], [6.35, 0.56, 2.76], [6.35, 3.34, 3.82], [4.23, 1.38, 4.74], [4.23, 4.25, 5.68], [6.34, 2.37, 6.65], [4.23, 0.44, 7.54], [4.23, 3.3, 8.62], [6.25, 1.41, 9.44], [6.27, 4.17, 10.49], [6.26, 0.7, 12.22], [4.23, 0.63, 14.26], [6.34, 2.31, 15.3], [4.23, 4.16, 16.02], [4.23, 1.39, 17.07], [6.35, 3.34, 18.0], [6.35, 0.48, 18.91], [4.23, 2.37, 19.89], [6.35, 4.25, 20.86], [6.35, 1.39, 21.77], [4.23, 3.34, 22.7], [4.23, 0.56, 23.75], [6.35, 2.42, 24.48], [2.11, 7.15, 2.04], [4.23, 5.3, 2.78], [4.23, 8.07, 3.83], [2.11, 6.11, 4.74], [2.11, 8.98, 5.68], [4.23, 7.1, 6.62], [2.13, 5.21, 7.63], [2.12, 8.07, 8.55], [4.23, 6.17, 9.42], [4.23, 9.03, 10.52], [2.12, 7.04, 11.23], [4.23, 5.33, 12.22], [2.12, 5.35, 14.27], [4.23, 7.04, 15.3], [2.12, 8.9, 16.02], [2.11, 6.12, 17.07], [4.23, 8.08, 18.0], [4.23, 5.22, 18.92], [2.12, 7.1, 19.88], [4.23, 8.98, 20.86], [4.23, 6.12, 21.77], [2.12, 8.08, 22.7], [2.12, 5.3, 23.75], [4.23, 7.15, 24.48], [6.35, 7.15, 2.04], [8.46, 5.3, 2.78], [8.46, 8.08, 3.83], [6.35, 6.11, 4.74], [6.35, 8.98, 5.68], [8.46, 7.09, 6.66], [6.34, 5.21, 7.63], [6.34, 8.07, 8.55], [8.46, 6.15, 9.44], [8.46, 8.88, 10.52], [6.34, 7.04, 11.23], [8.46, 5.32, 12.22], [6.34, 5.35, 14.27], [8.46, 7.04, 15.29], [6.35, 8.9, 16.02], [6.35, 6.12, 17.07], [8.46, 8.08, 18.0], [8.46, 5.22, 18.91], [6.35, 7.1, 19.88], [8.46, 8.98, 20.86], [8.46, 6.12, 21.78], [6.35, 8.08, 22.7], [6.35, 5.3, 23.75], [8.46, 7.15, 24.48], [-0.0, 2.2, 11.12]], "top_of_the_easiest_route_A": [[0.0, 4.19, 0.98], [2.12, 2.37, 1.88], [0.0, 2.37, 24.65], [2.12, 4.19, 25.55], [4.23, 4.19, 0.98], [6.35, 2.37, 1.88], [4.23, 2.37, 24.65], [6.35, 4.19, 25.55], [2.12, 8.93, 0.98], [4.23, 7.1, 1.88], [2.12, 7.1, 24.65], [4.23, 8.93, 25.55], [6.35, 8.93, 0.98], [8.46, 7.1, 1.88], [6.35, 7.1, 24.65], [8.46, 8.93, 25.55], [2.12, 4.11, 1.01], [0.0, 4.11, 25.52], [6.35, 4.11, 1.01], [4.23, 4.11, 25.52], [4.23, 8.84, 1.01], [2.12, 8.84, 25.52], [8.46, 8.84, 1.01], [6.35, 8.84, 25.52], [-0.0, 0.48, 2.82], [-0.0, 3.33, 3.8], [2.11, 1.43, 4.74], [2.11, 4.26, 5.73], [-0.01, 2.37, 6.66], [2.11, 0.48, 7.58], [2.11, 3.32, 8.57], [-0.0, 1.43, 9.52], [-0.02, 4.27, 10.51], [2.05, 2.42, 11.37], [-0.14, 0.59, 12.26], [2.1, 0.5, 14.23], [0.03, 2.35, 15.1], [2.13, 4.23, 16.04], [2.14, 1.41, 17.0], [0.01, 3.3, 17.96], [0.01, 0.47, 18.95], [2.12, 2.36, 19.88], [0.01, 4.25, 20.79], [0.0, 1.42, 21.78], [2.12, 3.32, 22.73], [2.12, 0.47, 23.72], [4.23, 0.47, 2.81], [4.23, 3.33, 3.8], [6.34, 1.43, 4.75], [6.34, 4.27, 5.74], [4.22, 2.37, 6.66], [6.34, 0.49, 7.57], [6.33, 3.32, 8.58], [4.22, 1.39, 9.44], [4.21, 4.25, 10.54], [6.34, 2.38, 11.44], [4.21, 0.5, 12.34], [6.48, 0.55, 14.26], [4.26, 2.41, 15.09], [6.36, 4.24, 16.03], [6.35, 1.41, 17.0], [4.24, 3.3, 17.96], [4.24, 0.47, 18.94], [6.36, 2.36, 19.87], [4.24, 4.25, 20.8], [4.24, 1.42, 21.78], [6.35, 3.32, 22.73], [6.35, 0.47, 23.71], [2.11, 5.2, 2.81], [2.11, 8.06, 3.79], [4.23, 6.16, 4.74], [4.22, 8.99, 5.7], [2.11, 7.09, 6.62], [4.22, 5.19, 7.58], [4.22, 8.07, 8.52], [2.11, 6.18, 9.49], [2.1, 9.0, 10.37], [4.25, 7.14, 11.3], [2.12, 5.33, 12.27], [4.24, 5.3, 14.23], [2.09, 7.06, 15.21], [4.25, 8.96, 16.15], [4.24, 6.15, 17.04], [2.12, 8.03, 18.0], [2.12, 5.19, 18.96], [4.24, 7.08, 19.91], [2.12, 8.99, 20.8], [2.12, 6.15, 21.79], [4.24, 8.06, 22.74], [4.23, 5.2, 23.72], [6.35, 5.2, 2.82], [6.34, 8.06, 3.8], [8.46, 6.16, 4.74], [8.46, 9.0, 5.73], [6.34, 7.1, 6.64], [8.45, 5.21, 7.57], [8.46, 8.06, 8.54], [6.33, 6.16, 9.49], [6.32, 9.03, 10.49], [8.46, 7.14, 11.39], [6.35, 5.35, 12.28], [8.46, 5.29, 14.24], [6.35, 7.11, 15.14], [8.48, 8.99, 16.04], [8.47, 6.14, 17.04], [6.36, 8.04, 17.97], [6.35, 5.19, 18.96], [8.47, 7.09, 19.89], [6.35, 8.99, 20.79], [6.35, 6.15, 21.79], [8.47, 8.06, 22.73], [8.47, 5.2, 23.71], [0.0, 2.42, 2.05], [2.11, 0.57, 2.77], [2.11, 3.34, 3.83], [-0.01, 1.38, 4.76], [-0.01, 4.24, 5.7], [2.11, 2.38, 6.66], [0.0, 0.51, 7.63], [-0.01, 3.35, 8.59], [2.17, 1.37, 9.52], [2.14, 4.28, 10.47], [0.04, 2.29, 11.28], [0.04, 0.64, 14.19], [2.24, 2.31, 15.2], [0.01, 4.16, 16.0], [0.03, 1.37, 17.03], [2.13, 3.32, 17.96], [2.14, 0.49, 18.91], [0.0, 2.36, 19.86], [2.12, 4.23, 20.84], [2.12, 1.38, 21.77], [0.0, 3.34, 22.7], [0.0, 0.57, 23.75], [2.12, 2.42, 24.48], [4.23, 2.42, 2.05], [6.35, 0.57, 2.77], [6.34, 3.35, 3.83], [4.23, 1.39, 4.74], [4.23, 4.24, 5.7], [6.34, 2.37, 6.67], [4.21, 0.48, 7.56], [4.22, 3.32, 8.64], [6.26, 1.41, 9.49], [6.29, 4.15, 10.56], [6.29, 0.67, 12.3], [3.63, 2.34, 12.36], [6.25, 2.28, 15.23], [4.24, 4.25, 16.03], [4.24, 1.34, 16.98], [6.35, 3.33, 17.96], [6.35, 0.49, 18.89], [4.24, 2.36, 19.88], [6.35, 4.23, 20.84], [6.36, 1.38, 21.77], [4.24, 3.34, 22.7], [4.23, 0.57, 23.75], [6.35, 2.42, 24.47], [2.11, 7.15, 2.05], [4.23, 5.3, 2.78], [4.23, 8.08, 3.82], [2.11, 6.12, 4.76], [2.1, 8.99, 5.68], [4.24, 7.11, 6.64], [2.12, 5.22, 7.61], [2.09, 8.04, 8.5], [4.2, 6.17, 9.44], [4.19, 9.0, 10.44], [2.13, 7.19, 11.3], [4.24, 5.43, 12.24], [2.12, 5.33, 14.26], [4.2, 7.15, 15.23], [2.17, 8.94, 16.06], [2.15, 6.1, 17.07], [4.25, 8.02, 18.04], [4.24, 5.22, 18.92], [2.11, 7.1, 19.9], [4.24, 8.97, 20.85], [4.24, 6.11, 21.76], [2.12, 8.07, 22.71], [2.12, 5.3, 23.75], [4.23, 7.15, 24.48], [6.35, 7.15, 2.05], [8.46, 5.3, 2.78], [8.46, 8.08, 3.82], [6.34, 6.11, 4.75], [6.35, 8.99, 5.68], [8.44, 7.12, 6.64], [6.33, 5.22, 7.63], [6.34, 8.1, 8.53], [8.48, 6.14, 9.45], [8.48, 8.98, 10.52], [6.34, 7.08, 11.2], [8.47, 5.41, 12.24], [6.33, 5.38, 14.27], [8.48, 7.05, 15.32], [6.32, 8.95, 15.98], [6.33, 6.12, 17.07], [8.46, 8.07, 18.0], [8.47, 5.21, 18.91], [6.37, 7.1, 19.89], [8.47, 8.97, 20.84], [8.47, 6.11, 21.77], [6.35, 8.07, 22.71], [6.35, 5.3, 23.75], [8.46, 7.15, 24.48], [3.14, -0.54, 13.28]]}, "notes_on_the_results": {"doubts": ["For Si in place of Ti, with one Ti vacancy, at the boundary: the final single point at its highest point along [001] is magnetic, which lowers it by 0.08 eV in r²SCAN, and it wasn't relaxed in that state."]}, "run_times": ["search for forms and paths on the learned potential PET-MAD (207 atoms): 3,050 s on 16 vCPUs (Intel Xeon).", "r²SCAN relaxations of forms, paths and saddles in the DFT code, 46 runs (127 to 207 atoms): 280 to 4,177 s each on 8 vCPUs (AMD EPYC, Intel Xeon).", "search for forms and paths on the learned potential PET-MAD, 15 runs (127 to 207 atoms): 2 to 4,118 s each on 8 vCPUs (AMD EPYC, Intel Xeon).", "r²SCAN relaxations of forms, paths and saddles in the DFT code, in which at least one calculation stopped for want of memory, 7 runs: 622 to 3,353 s each on 8 vCPUs (AMD EPYC, Intel Xeon).", "r²SCAN relaxations of forms, paths and saddles in the DFT code, 7 runs (207 atoms): 690 to 1,930 s each on 16 vCPUs (AMD EPYC, Intel Xeon).", "r²SCAN single point, with a search for lower electronic states, in the DFT code, 12 runs (207 atoms): 46 to 108 s each on one H200.", "PBEsol stresses of the perfect crystal, for its lattice, in the DFT code (2 atoms): 5 s on 16 vCPUs (AMD EPYC).", "PBEsol single point, with a search for lower electronic states, in the DFT code, 7 runs (127 to 207 atoms): 20 to 41 s each on one H200.", "RPBE stresses of the perfect crystal, for its lattice, in the DFT code (2 atoms): 5 s on 16 vCPUs (AMD EPYC).", "RPBE single point, with a search for lower electronic states, in the DFT code, 7 runs (127 to 207 atoms): 18 to 48 s each on one H200.", "r²SCAN single point, with a search for lower electronic states, in the DFT code, 5 runs (127 to 208 atoms): 266 to 851 s each on 16 vCPUs (AMD EPYC).", "PBEsol single point, with a search for lower electronic states, in the DFT code, 2 runs (128 to 208 atoms): 151 to 520 s each on 16 vCPUs (AMD EPYC).", "RPBE single point, with a search for lower electronic states, in the DFT code, 2 runs (128 to 208 atoms): 141 to 496 s each on 16 vCPUs (AMD EPYC)."]}